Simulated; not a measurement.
{"material": "P6₃/mmc MoSe₂(0001) on Fm-3m HgF₂(111)", "family": "junctions of semiconductors and insulators", "design": {"substrate": "HgF2", "film": "MoSe2", "fit": 1}, "method": "One abrupt interface between two stoichiometric slabs in vacuum, at 0 K, with the film strained to the substrate. Indices are on the axes of each space group's standard setting. Each crystal was relaxed beforehand in r²SCAN+rVV10 in VASP. The learned potential PET-MAD ranked its faces and endings, and with D3 chose the arrangement, and but for magnetic metals and some other magnets set the film's thinning and inner displacements and each slab's far face, which DFT holds as they are. r²SCAN+rVV10 in our DFT code (PAW, 480 eV, dipole correction) relaxed up to 6 Å on each side of the interface, and the same atoms of each slab alone, for up to three pairs of endings. The values are those of the pair with the highest work of separation less the cost of its two cuts, which is the potential's less what the bare slabs gain in DFT. Band edges are those of the unstrained bulk crystals in HSE06, plus any spin–orbit shift from r²SCAN in VASP, lined up by the atoms' potentials in each slab's middle, and followed to the interface along any field there.", "check_against_measurements": {"summary": "The valence offsets were compared with published measurements on 103 pairs, whatever face was measured, and the conduction offsets on 40, many of them derived from measured gaps. They were 0.91 and 0.93 eV off (root mean square). Half of the valence offsets were within 0.38 eV, but 19 missed by over 1 eV, and the worst by 3.9 eV. Sorted afterwards, those with a face that is said to be made neutral by a partly filled plane, or with a warning of a field, did no better than predicting no change, and those with a gap of over 6 eV were about 1.2 eV off. The work and the dipole are unchecked. About a fifth of the library was added after this comparison: most of its magnets, ordered alloys and semimetals, every crystal of over 24 atoms, and those with Pr, Nd or a noble gas.", "properties": {"valence offset": {"bar": "missed, with a mean error in a change of 0.92 eV, against a bar of 0.35 and 1.76 for predicting no change", "least_change_taken_as_resolved": "0.95 eV"}, "conduction offset": {"bar": "missed, with a mean error in a change of 0.70 eV, against a bar of 0.35 and 1.42 for predicting no change", "least_change_taken_as_resolved": "0.95 eV"}}}, "known_limit": "Our DFT code often warns that a k-mesh, which is shifted off Γ, lacks the crystal's symmetry. For 107 bulk crystals with that warning, the HSE06 gaps were within 0.1 eV of VASP's. Its effect on the slabs is untested.", "warnings": ["Nothing tests how far the two crystals would react in time, or whether this interface could be grown. Other faces, endings or oxygen contents can give very different values."], "caution": "Some of these results are doubtful; see the notes after them.", "substrate": {"formula": "HgF2", "space_group": "Fm-3m", "lattice_lengths_A": [5.54, 5.54, 5.54], "face": "(111)", "cells_in_the_ending": 1, "outer_planes_before_relaxing": "F, Hg at 0.8 Å, F at 1.6 Å", "on_the_relaxed_bare_face": "each element's outermost atom lies at a depth of 0.0 Å for F and 0.8 Å for Hg", "hse06_gap_eV": 2.48, "r2scan_rvv10_gap_without_spin_orbit_coupling_eV": 1.44, "spin_orbit_coupling_included": true, "bare_ionisation_energy_eV": 8.76, "bare_electron_affinity_eV": 6.27}, "film": {"formula": "MoSe2", "space_group": "P6_3/mmc", "lattice_lengths_A": [3.31, 3.31, 13.126], "face": "(0001)", "cells_in_the_ending": 1, "outer_planes_before_relaxing": "Se, Mo at 1.7 Å", "on_the_relaxed_bare_face": "each element's outermost atom lies at a depth of 0.0 Å for Se and 1.6 Å for Mo", "note": "The lattice lengths are the unstrained crystal's, and the bare levels the strained film's.", "hse06_gap_eV": 1.4, "r2scan_rvv10_gap_without_spin_orbit_coupling_eV": 1.0, "spin_orbit_coupling_included": true, "bare_ionisation_energy_eV": 5.5, "bare_electron_affinity_eV": 4.1}, "fit": "4 cells of MoSe₂(0001) on 3 of HgF₂(111), with [2-1-10] along [1-21], in 39.9 Å² and 111 atoms; the film is strained by +2.5% and +2.5% in the plane and −1.0% along its normal", "values": {"valence_offset_eV": 2.01, "conduction_offset_eV": 0.93, "work_of_separation_J_per_m2": 0.43, "shortest_distance_across_A": 2.9, "interface_dipole_eV": -1.24, "alignment": "staggered (type II), with the lower conduction edge in HgF₂ and the higher valence edge in MoSe₂"}, "standard_errors": {"valence_offset_eV": 0.2, "conduction_offset_eV": 0.2, "interface_dipole_eV": 0.2}, "definitions": {"valence_offset_eV": "The film's valence edge less the substrate's.", "conduction_offset_eV": "The film's conduction edge less the substrate's.", "work_of_separation_J_per_m2": "The energy to part the interface into two relaxed slabs, with the film still strained.", "shortest_distance_across_A": "The shortest distance between an atom of the substrate and one of the film.", "interface_dipole_eV": "How far joining raises the film's levels against the substrate's, from where a common vacuum level puts them.", "standard_errors": "Rough allowances for tied endings, a field in a slab, charge in r²SCAN's bands or a semimetal's gap on the k-mesh. They aren't statistical, and leave out the method's own error."}, "search": ["the learned potential PET-MAD, with D3's dispersion, relaxed 32 placings, and has a work of separation of 0.51 J/m² for this one", "HgF₂ ends, before relaxing and in one cell of its face, in F, Hg at 0.8 Å, F at 1.6 Å", "MoSe₂ ends, before relaxing and in one cell of its face, in Se, Mo at 1.7 Å"], "other_endings": [], "bonding": "shortest distance across 2.90 Å (Se–F, the film's atom first); contacts within 1.17 times their covalent radii and 0.7 Å of both atoms' shortest: none", "structure": {"cell_A": [[0.0, 6.785, 0.0], [-5.876, -3.393, 0.0], [0.0, 0.0, 60.48]], "symbols": "F Hg F F Hg F F Hg F F Hg F F Hg F F Hg F F Hg F F Hg F F Hg F F Hg F F Hg F F Hg F F Hg F F Hg F F Hg F F Hg F F Hg F F Hg F F Hg F F Hg F F Hg F Se Mo Se Se Mo Se Se Mo Se Se Mo Se Se Mo Se Se Mo Se Se Mo Se Se Mo Se Se Mo Se Se Mo Se Se Mo Se Se Mo Se Se Mo Se Se Mo Se Se Mo Se Se Mo Se", "substrate_atoms": 63, "positions_from_the_learned_potential_A": [[-3.92, 2.27, 7.15], [-3.92, 0.01, 7.91], [-1.96, 1.14, 8.71], [-3.92, 0.0, 10.35], [-1.96, 1.13, 11.12], [-3.92, 2.26, 11.92], [-1.96, 1.13, 13.52], [-3.92, 2.26, 14.32], [-3.92, -0.0, 15.12], [-3.92, 2.26, 16.72], [-3.92, -0.0, 17.52], [-1.96, 1.13, 18.32], [-3.92, -0.0, 19.92], [-1.96, 1.13, 20.72], [-3.92, 2.26, 21.52], [-1.96, 1.12, 23.14], [-3.92, 2.26, 23.91], [-3.97, 0.02, 24.73], [-3.92, 2.26, 26.44], [-3.9, -0.01, 27.11], [-1.97, 1.01, 27.97], [-0.0, 2.27, 7.15], [-0.0, 0.01, 7.91], [-3.92, -2.26, 8.71], [-0.0, 0.0, 10.35], [-3.92, 4.52, 11.12], [-0.0, 2.26, 11.92], [-3.92, 4.52, 13.52], [-5.88, -1.13, 14.32], [0.0, 0.0, 15.12], [-5.88, -1.13, 16.72], [0.0, 0.0, 17.52], [-3.92, 4.52, 18.32], [0.0, 0.0, 19.92], [-3.92, 4.52, 20.72], [-5.88, -1.13, 21.52], [-3.91, 4.53, 23.14], [-0.0, 2.26, 23.9], [-5.83, -3.36, 24.73], [-5.87, -1.14, 26.47], [-0.02, 6.77, 27.1], [-3.8, 4.57, 27.97], [-1.96, -1.12, 7.15], [-1.96, 3.4, 7.91], [-0.0, 4.53, 8.71], [-1.96, 3.39, 10.35], [-0.0, 4.52, 11.12], [-1.96, 5.65, 11.92], [-5.88, 1.13, 13.52], [-1.96, -1.13, 14.32], [-1.96, 3.39, 15.12], [-1.96, -1.13, 16.72], [-1.96, 3.39, 17.52], [-5.88, 1.13, 18.32], [-1.96, 3.39, 19.92], [-5.88, 1.13, 20.72], [-1.96, -1.13, 21.52], [-0.01, 4.54, 23.14], [-1.96, 5.65, 23.89], [-1.95, 3.33, 24.73], [-1.96, 5.65, 26.23], [-1.96, 3.41, 27.11], [-0.1, 4.6, 27.96], [-3.98, 2.3, 53.33], [-4.96, -2.79, 51.7], [-3.98, 2.3, 50.08], [-4.96, -2.8, 46.84], [-3.98, 2.29, 45.21], [-4.96, -2.8, 43.58], [-3.98, 2.29, 40.35], [-4.96, -2.8, 38.71], [-3.98, 2.29, 37.08], [-4.95, -2.79, 33.86], [-3.96, 2.3, 32.23], [-4.96, -2.8, 30.61], [-3.98, -1.1, 53.33], [-4.96, 0.6, 51.7], [-3.98, -1.1, 50.08], [-4.96, 0.6, 46.84], [-3.98, -1.1, 45.21], [-4.96, 0.6, 43.58], [-3.98, -1.1, 40.35], [-4.96, 0.6, 38.71], [-3.98, -1.1, 37.08], [-4.94, 0.6, 33.86], [-3.96, -1.1, 32.23], [-4.93, 0.59, 30.61], [-1.04, 3.99, 53.33], [-2.02, -1.1, 51.7], [-1.05, 3.99, 50.08], [-2.02, -1.1, 46.84], [-1.04, 3.99, 45.21], [-2.02, -1.1, 43.58], [-1.05, 3.99, 40.35], [-2.02, -1.1, 38.71], [-1.04, 3.99, 37.08], [-2.01, -1.1, 33.86], [-1.02, 4.0, 32.23], [-2.0, -1.1, 30.59], [-1.04, 0.6, 53.33], [-2.02, 2.3, 51.7], [-1.05, 0.6, 50.08], [-2.02, 2.29, 46.84], [-1.04, 0.6, 45.21], [-2.02, 2.29, 43.58], [-1.05, 0.6, 40.35], [-2.02, 2.29, 38.71], [-1.04, 0.6, 37.08], [-2.0, 2.3, 33.86], [-1.03, 0.6, 32.23], [-2.0, 2.31, 30.61]], "relaxed_positions_A": [[-3.92, 2.27, 7.15], [-3.92, 0.01, 7.91], [-1.96, 1.14, 8.71], [-3.92, 0.0, 10.35], [-1.96, 1.13, 11.12], [-3.92, 2.26, 11.92], [-1.96, 1.13, 13.52], [-3.92, 2.26, 14.32], [-3.92, 0.0, 15.12], [-3.92, 2.26, 16.72], [-3.92, 0.0, 17.52], [-1.96, 1.13, 18.32], [-3.92, 0.0, 19.92], [-1.96, 1.13, 20.72], [-3.92, 2.26, 21.52], [-1.96, 1.13, 23.13], [-3.92, 2.27, 23.91], [-3.98, 0.03, 24.72], [-3.92, 2.26, 26.41], [-3.91, 0.0, 27.12], [-1.98, 1.02, 27.91], [-0.0, 2.27, 7.15], [-0.0, 0.01, 7.91], [-3.92, -2.26, 8.71], [-0.0, 0.0, 10.35], [-3.92, 4.52, 11.12], [0.0, 2.26, 11.92], [-3.92, 4.52, 13.52], [-5.88, -1.13, 14.32], [0.0, 0.0, 15.12], [-5.88, -1.13, 16.72], [0.0, 0.0, 17.52], [-3.92, 4.52, 18.32], [0.0, 0.0, 19.92], [-3.92, 4.52, 20.72], [-5.88, -1.13, 21.52], [-3.91, 4.53, 23.13], [0.0, 2.27, 23.91], [-5.83, -3.35, 24.73], [-5.87, -1.13, 26.45], [-0.0, 6.79, 27.12], [-3.8, 4.58, 27.91], [-1.96, -1.12, 7.15], [-1.96, 3.4, 7.91], [-0.0, 4.53, 8.71], [-1.96, 3.39, 10.35], [-0.0, 4.52, 11.12], [-1.96, 5.65, 11.92], [-5.88, 1.13, 13.52], [-1.96, -1.13, 14.32], [-1.96, 3.39, 15.12], [-1.96, -1.13, 16.72], [-1.96, 3.39, 17.52], [-5.88, 1.13, 18.32], [-1.96, 3.39, 19.92], [-5.88, 1.13, 20.72], [-1.96, -1.13, 21.52], [-0.01, 4.54, 23.12], [-1.96, 5.66, 23.89], [-1.95, 3.34, 24.72], [-1.96, 5.66, 26.2], [-1.96, 3.41, 27.12], [-0.1, 4.6, 27.9], [-3.96, 2.3, 53.23], [-4.94, -2.79, 51.6], [-3.97, 2.3, 49.98], [-4.94, -2.79, 46.74], [-3.96, 2.3, 45.11], [-4.94, -2.79, 43.48], [-3.96, 2.3, 40.25], [-4.94, -2.79, 38.61], [-3.96, 2.3, 36.98], [-4.95, -2.79, 33.77], [-3.96, 2.3, 32.14], [-4.96, -2.8, 30.52], [-3.96, -1.09, 53.23], [-4.94, 0.61, 51.6], [-3.97, -1.09, 49.98], [-4.94, 0.6, 46.74], [-3.96, -1.09, 45.11], [-4.94, 0.6, 43.48], [-3.96, -1.09, 40.25], [-4.94, 0.6, 38.61], [-3.96, -1.09, 36.98], [-4.93, 0.6, 33.77], [-3.96, -1.1, 32.14], [-4.92, 0.59, 30.52], [-1.03, 4.0, 53.23], [-2.01, -1.09, 51.6], [-1.03, 4.0, 49.98], [-2.0, -1.09, 46.74], [-1.03, 4.0, 45.11], [-2.0, -1.09, 43.48], [-1.03, 3.99, 40.25], [-2.0, -1.09, 38.61], [-1.03, 4.0, 36.98], [-2.0, -1.09, 33.77], [-1.01, 4.0, 32.14], [-2.0, -1.09, 30.51], [-1.03, 0.61, 53.23], [-2.01, 2.3, 51.6], [-1.03, 0.61, 49.98], [-2.0, 2.3, 46.74], [-1.03, 0.6, 45.11], [-2.0, 2.3, 43.48], [-1.03, 0.6, 40.25], [-2.0, 2.3, 38.61], [-1.03, 0.6, 36.98], [-2.0, 2.31, 33.77], [-1.03, 0.61, 32.14], [-2.0, 2.33, 30.52]], "largest_force_eV_per_A": 0.044}, "notes_on_the_results": {"warnings": ["The slab of HgF₂ carries a field, by which its levels are put 0.19 eV lower at the interface than in its middle. The values are less sure for that.", "In r²SCAN's narrower gaps the two crystals' bands overlap, so charge that passes between them may make the offsets too small."]}, "run_times": ["structure search with the learned potential PET-MAD and D3 (111 atoms): 392 s on 16 vCPUs (AMD EPYC).", "r²SCAN+rVV10 potentials and edges of a bulk crystal in our DFT code, 2 runs (3 to 6 atoms): 5 s each on 16 vCPUs (AMD EPYC).", "HSE06 band edges of a bulk crystal in our DFT code, 2 runs (3 to 6 atoms): 7 to 9 s each on 16 vCPUs (AMD EPYC).", "r²SCAN+rVV10 relaxation of a slab in our DFT code, 3 runs (48 to 111 atoms): 71 to 691 s each on 16 vCPUs (Intel Xeon).", "r²SCAN+rVV10 single point of a slab in our DFT code, 3 runs (48 to 111 atoms): 27 to 249 s each on 16 vCPUs (Intel Xeon)."]}